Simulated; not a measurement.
{"formula": "Ta2PtS7", "space_group": "C2/m", "property": "plasma frequency and Fermi velocity", "method": {"name": "r²SCAN+rVV10", "program": "The DFT code and BoltzTraP2 26.3.1", "known_error": "In our tests on 28 metals, its plasma frequencies missed the measured ones by 13% in the median and were mostly too high, most of all in the magnets Fe and FeSn, at 1.7 and 2.6 times the measured."}, "notes": ["BoltzTraP2 interpolated the bands from 421 irreducible k-points. The sums over the Fermi surface are at 300 K, without spin–orbit coupling. The plasma frequency is Drude's, unscreened. All electrons are taken to have one mean free path λ, which isn't calculated. Correlations that make electrons heavier are left out."], "caution": "Some of these results are doubtful; see the notes after them.", "values": {"plasma_frequency_eV": 0.57, "rms_fermi_velocity_1e5_m_per_s": 1.65, "resistivity_times_mean_free_path_1e-16_ohm_m2": 270, "lowest_plasma_frequency_eV": 0.3, "highest_plasma_frequency_eV": 0.73, "resistivity_times_mean_free_path_along_best_axis_1e-16_ohm_m2": 175, "resistivity_times_mean_free_path_along_worst_axis_1e-16_ohm_m2": 788}, "structure": {"cell": {"a": 13.454, "b": 3.42, "c": 18.139, "beta": 109.27}, "sites": [["Pt", "4i", 0.1899, 0, 0.2128], ["Ta", "4i", 0.2654, 0, 0.9088], ["Ta", "4i", 0.3427, 0, 0.5989], ["S", "4i", 0.0297, 0, 0.4159], ["S", "4i", 0.0699, 0, 0.3004], ["S", "4i", 0.1425, 0, 0.9925], ["S", "4i", 0.2341, 0, 0.6961], ["S", "4i", 0.301, 0, 0.4493], ["S", "4i", 0.3514, 0, 0.167], ["S", "4i", 0.416, 0, 0.8682]], "relaxed_in": "r²SCAN+rVV10", "starting_structure": "a guess, made by putting other elements into another crystal's structure, and relaxing or resizing it with learned potentials"}, "ground_state": {"method": "r²SCAN+rVV10", "program": "dft", "energy_above_hull_meV_per_atom": 37, "magnetic_order": "none"}, "notes_on_the_results": {"notes": ["The plasma frequency is 0.73 eV along b, 0.61 at 10° from [10−1] and 0.30 at 8° from [101], with a root mean square of 0.57. On their own k-mesh, these sums have 0.092 states per eV and atom at the Fermi level.", "The resistivity times λ is 175 × 10⁻¹⁶ Ω m² along b, 244 at 13° from [10−1] and 788 at 5° from [101], with a harmonic mean of 270.", "In this method it has few carriers, whose number rests on a slight overlap of the bands, so these figures are only rough.", "The remaining notes are on the crystal's structure and ground state.", "The crystal's relaxation moved far from the starting structure.", "The ground state's bands, in r²SCAN+rVV10, touch or overlap only slightly, and that functional can close a real gap."]}, "run_times": {"this_property": ["r²SCAN+rVV10 single point with band energies, 5 runs (20 atoms, 144 k-points): from 20 s (bands at 62 k-points) to 38 s (bands at 421 k-points) on 16 vCPUs (AMD EPYC), summing to 2.5 min.", "BoltzTraP2, band interpolation and Boltzmann transport, 3 runs (20 atoms, 4 bands): from 3 s (62 irreducible k-points) to 3 s (421 irreducible k-points) on 4 vCPUs (AMD EPYC), summing to 9 s.", "Together these used 41 vCPU-minutes."]}}